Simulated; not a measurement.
{"formula": "Fr2KScF6", "space_group": "Fm-3m", "property": "elastic stiffness", "method": {"name": "r²SCAN, from the stresses under strains of about 1% with the atoms relaxed, at 0 K", "program": "dft", "known_error": "In our tests of r²SCAN on semiconductors and insulators without moments, the bulk modulus was typically 6% from the measured one (167 crystals), and the shear modulus 4%, mostly too high (57)."}, "notes": ["The constants are the independent ones, in Voigt's notation.", "The first three moduli are a polycrystal's, as Hill's means of Reuss's and Voigt's bounds, and they give the sound speeds and the Debye temperature. The hydrostatic bulk modulus is a single crystal's, in the limit of zero pressure. The minimum conductivity is Cahill's estimate of what vibrations alone would carry in the same solid fully disordered, at high temperature, and isn't the crystal's.", "An elastically stable crystal can still have unstable vibrations.", "The values leave out spin–orbit coupling.", "The remaining notes are on the crystal's structure and ground state.", "Nearly all the compounds of Fr from which the hull is built are copies of like elements' compounds, so a missing competing phase is likelier than usual.", "The gap of a halide in r²SCAN is typically 25 to 35% too narrow, by our tests.", "With spin–orbit coupling a gap in r²SCAN is usually too narrow, so it needn't be nearer the real one than the gap without."], "values": {"bulk_modulus_GPa": 37.2, "shear_modulus_GPa": 18.4, "young_modulus_GPa": 47.5, "poisson_ratio": 0.29, "elastically_stable": true, "elastic_constants_GPa": {"C11": 69.7, "C12": 20.9, "C44": 15.3}, "density_g_per_cm3": 5.38, "hydrostatic_bulk_modulus_GPa": 37.2, "bulk_modulus_bounds_GPa": [37.2, 37.2], "shear_modulus_bounds_GPa": [17.9, 18.9], "universal_anisotropy_index": 0.28, "bulk_over_shear_modulus": 2.02, "young_moduli_along_x_y_z_GPa": [60.1, 60.1, 60.1], "linear_compressibilities_along_x_y_z_per_TPa": [8.97, 8.97, 8.97], "longitudinal_sound_speed_km_per_s": 3.39, "transverse_sound_speed_km_per_s": 1.85, "mean_sound_speed_km_per_s": 2.06, "debye_temperature_K": 227, "minimum_lattice_thermal_conductivity_W_per_m_K": 0.54}, "structure": {"cell": {"a": 9.265}, "sites": [["Fr", "8c", 0.25, 0.25, 0.25], ["K", "4a", 0, 0, 0], ["Sc", "4b", 0.5, 0.5, 0.5], ["F", "24e", 0.2813, 0, 0]], "relaxed_in": "r²SCAN", "starting_structure": "a guess, made by putting other elements into another crystal's structure, with its cell estimated from like compounds, by learned potentials and a fit to DFT's volumes"}, "ground_state": {"method": "r²SCAN", "program": "dft", "energy_above_hull_meV_per_atom": 0, "magnetic_order": "none"}, "run_times": {"this_property": ["r²SCAN relaxation in a fixed cell for the elastic constants, 2 runs (10 atoms, 5×5×5 k-mesh, 5 steps): 23 to 26 s each on 16 vCPUs (Intel Xeon)."]}}